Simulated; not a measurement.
{"series": "Wet etching by HF₂⁻, with 3 further water molecules: Si(OH)₃ bound to N", "what_changes": "the group that leaves", "about": "These values are gathered from the members' own records, and the series may have further members that aren't given here. A pair of members is compared in the methods that have both. The methods disagree on it if two put it in opposite orders, each by more than any stated margin, and it's otherwise too close to tell if one is within that margin. Signs are counted likewise. A percentage is null where the mean size is within the margin. Agreement between methods doesn't show that they're right.", "quantities": [{"quantity": "the free-energy barrier at 25 °C, in kJ/mol, as the largest rise from the separate reactants, their complex or an intermediate", "methods_and_checks": ["Each cluster is a free molecule, whose name gives the bond that breaks after a dash, or as atoms 1 and 2 of its SMILES, and one step's rate isn't a film's etch rate. The functionals' values are def2-TZVPD single points by PySCF 2.15.1, in SMD water unless another continuum is named, on B3LYP-D4's structures, which a learned potential proposed, and with B3LYP-D4's vibrations. Any CCSD(T) is Psi4 1.11's DLPNO, with MP2's correction to the basis limit and ωB97M-V's solvation. The separate reactants are the cluster alone, and the etchant with its waters, each at 1 mol/L but for water, which is pure. Every method's barrier is along the path whose top is the lowest found by ωB97M-V, though it may start from a minimum beside that path, and every method's highest free energy is on that same path, which needn't be the lowest by the other methods. These calculations missed their check against measurements. ωB97M-V's barriers are 13 kJ/mol (17%) off on average for molecules in water, and order 49 of 53 clearly different pairs rightly, but its differences are about as far off as the measured ones are large. Against films' etch rates it's 27 kJ/mol (30%) off for Si, Ge and their compounds, and 44 (54%) too low for metals' oxides. It orders only 24 of 35 clear pairs of films rightly, and wrongly makes nitride faster than silica in dilute HF, and Ge slower than Si in H₂O₂."], "members": [{"member": "Si(OH)₃–NH₂", "note": "Associative.", "ωB97M-V": 40.4, "PBE0-D3(BJ)": 37.9, "r²SCAN-D4": 23.2, "LC-ωPBE-D3(BJ)": 44.6, "CCSD(T)": 51.6, "ωB97M-V in C-PCM": 42.2}, {"member": "Si(OH)₃–NHSiH₃", "note": "Associative.", "ωB97M-V": 66.3, "PBE0-D3(BJ)": 60.8, "r²SCAN-D4": 45.4, "LC-ωPBE-D3(BJ)": 69.0, "CCSD(T)": 76.8, "ωB97M-V in C-PCM": 66.6}, {"member": "Si(OH)₃–N(SiH₃)₂", "note": "Associative.", "ωB97M-V": 75.8, "PBE0-D3(BJ)": 71.8, "r²SCAN-D4": 55.8, "LC-ωPBE-D3(BJ)": 79.9, "CCSD(T)": 88.0, "ωB97M-V in C-PCM": 74.3}, {"member": "Si(OH)₃–NHSi(NH₂)₃", "note": "Associative. Its record lists a doubt.", "ωB97M-V": 62.7, "PBE0-D3(BJ)": 66.1, "r²SCAN-D4": 62.9, "LC-ωPBE-D3(BJ)": 66.3, "ωB97M-V in C-PCM": 69.5}, {"member": "Si(OH)₃–NHSi(OH)₃", "note": "Associative.", "ωB97M-V": 54.0, "PBE0-D3(BJ)": 51.7, "r²SCAN-D4": 42.8, "LC-ωPBE-D3(BJ)": 59.5, "ωB97M-V in C-PCM": 51.7}, {"member": "Si(OH)₃–NHSiF₃", "note": "Associative. Its record lists a doubt.", "ωB97M-V": 82.1, "PBE0-D3(BJ)": 81.7, "r²SCAN-D4": 74.9, "LC-ωPBE-D3(BJ)": 88.0, "ωB97M-V in C-PCM": 81.0}, {"member": "Si(OH)₃–NHSi(CH₃)₃", "note": "Associative.", "ωB97M-V": 54.4, "PBE0-D3(BJ)": 55.7, "r²SCAN-D4": 44.5, "LC-ωPBE-D3(BJ)": 58.0, "ωB97M-V in C-PCM": 59.8}, {"member": "Si(OH)₃–NHCH₃", "note": "Associative.", "ωB97M-V": 31.6, "PBE0-D3(BJ)": 33.0, "r²SCAN-D4": 25.1, "LC-ωPBE-D3(BJ)": 36.7, "CCSD(T)": 42.2, "ωB97M-V in C-PCM": 32.8}, {"member": "Si(OH)₃–N(CH₃)₂", "note": "Associative.", "ωB97M-V": 24.5, "PBE0-D3(BJ)": 34.4, "r²SCAN-D4": 28.2, "LC-ωPBE-D3(BJ)": 30.9, "ωB97M-V in C-PCM": 25.8}, {"member": "Si(OH)₃–N(CH₃)SiH₃", "note": "Associative.", "ωB97M-V": 60.7, "PBE0-D3(BJ)": 64.3, "r²SCAN-D4": 49.4, "LC-ωPBE-D3(BJ)": 66.3, "ωB97M-V in C-PCM": 60.8}, {"member": "Si(OH)₃–NHBH₂", "note": "Associative.", "ωB97M-V": 73.9, "PBE0-D3(BJ)": 81.2, "r²SCAN-D4": 71.1, "LC-ωPBE-D3(BJ)": 84.2, "CCSD(T)": 79.8, "ωB97M-V in C-PCM": 78.9}], "agreement": {"margin": 4.0, "all methods": {"on_each_member's_sign": {"agree": 11, "disagree": 0}, "on_each_pair's_order": {"agree": 41, "disagree": 3, "too_close_to_tell": 11}}, "PBE0-D3(BJ) against ωB97M-V": {"on_each_member's_sign": {"agree": 11, "disagree": 0}, "on_each_pair's_order": {"agree": 47, "disagree": 0, "too_close_to_tell": 8}, "mean_difference": 1.11, "mean_absolute_difference_as_percent_of_the_mean_size": 6.6, "mean_absolute_difference_in_changes_between_members_as_percent_of_their_mean_size": 25.7}, "r²SCAN-D4 against ωB97M-V": {"on_each_member's_sign": {"agree": 11, "disagree": 0}, "on_each_pair's_order": {"agree": 43, "disagree": 2, "too_close_to_tell": 10}, "mean_difference": -9.37, "mean_absolute_difference_as_percent_of_the_mean_size": 17.7, "mean_absolute_difference_in_changes_between_members_as_percent_of_their_mean_size": 43.6}, "LC-ωPBE-D3(BJ) against ωB97M-V": {"on_each_member's_sign": {"agree": 11, "disagree": 0}, "on_each_pair's_order": {"agree": 49, "disagree": 0, "too_close_to_tell": 6}, "mean_difference": 5.18, "mean_absolute_difference_as_percent_of_the_mean_size": 9.1, "mean_absolute_difference_in_changes_between_members_as_percent_of_their_mean_size": 10.1}, "ωB97M-V in C-PCM against ωB97M-V": {"on_each_member's_sign": {"agree": 11, "disagree": 0}, "on_each_pair's_order": {"agree": 49, "disagree": 0, "too_close_to_tell": 6}, "mean_difference": 1.55, "mean_absolute_difference_as_percent_of_the_mean_size": 4.3, "mean_absolute_difference_in_changes_between_members_as_percent_of_their_mean_size": 16.0}, "CCSD(T) against ωB97M-V": {"on_each_member's_sign": {"agree": 5, "disagree": 0}, "on_each_pair's_order": {"agree": 8, "disagree": 0, "too_close_to_tell": 2}, "mean_difference": 10.1, "mean_absolute_difference_as_percent_of_the_mean_size": 17.5, "mean_absolute_difference_in_changes_between_members_as_percent_of_their_mean_size": 10.9}}}, {"quantity": "the path's highest free energy above the separate reactants at 25 °C, in kJ/mol", "methods_and_checks": ["Each cluster is a free molecule, whose name gives the bond that breaks after a dash, or as atoms 1 and 2 of its SMILES, and one step's rate isn't a film's etch rate. The functionals' values are def2-TZVPD single points by PySCF 2.15.1, in SMD water unless another continuum is named, on B3LYP-D4's structures, which a learned potential proposed, and with B3LYP-D4's vibrations. Any CCSD(T) is Psi4 1.11's DLPNO, with MP2's correction to the basis limit and ωB97M-V's solvation. The separate reactants are the cluster alone, and the etchant with its waters, each at 1 mol/L but for water, which is pure. Every method's barrier is along the path whose top is the lowest found by ωB97M-V, though it may start from a minimum beside that path, and every method's highest free energy is on that same path, which needn't be the lowest by the other methods. These calculations missed their check against measurements. ωB97M-V's barriers are 13 kJ/mol (17%) off on average for molecules in water, and order 49 of 53 clearly different pairs rightly, but its differences are about as far off as the measured ones are large. Against films' etch rates it's 27 kJ/mol (30%) off for Si, Ge and their compounds, and 44 (54%) too low for metals' oxides. It orders only 24 of 35 clear pairs of films rightly, and wrongly makes nitride faster than silica in dilute HF, and Ge slower than Si in H₂O₂."], "members": [{"member": "Si(OH)₃–NH₂", "ωB97M-V": 40.4, "PBE0-D3(BJ)": 37.9, "r²SCAN-D4": 23.2, "LC-ωPBE-D3(BJ)": 44.6, "CCSD(T)": 51.6, "ωB97M-V in C-PCM": 42.2}, {"member": "Si(OH)₃–NHSiH₃", "ωB97M-V": 66.3, "PBE0-D3(BJ)": 60.8, "r²SCAN-D4": 45.4, "LC-ωPBE-D3(BJ)": 69.0, "CCSD(T)": 76.8, "ωB97M-V in C-PCM": 66.6}, {"member": "Si(OH)₃–N(SiH₃)₂", "ωB97M-V": 75.8, "PBE0-D3(BJ)": 71.8, "r²SCAN-D4": 55.8, "LC-ωPBE-D3(BJ)": 79.9, "CCSD(T)": 88.0, "ωB97M-V in C-PCM": 74.3}, {"member": "Si(OH)₃–NHSi(NH₂)₃", "ωB97M-V": 62.7, "PBE0-D3(BJ)": 63.8, "r²SCAN-D4": 53.5, "LC-ωPBE-D3(BJ)": 66.3, "ωB97M-V in C-PCM": 69.5}, {"member": "Si(OH)₃–NHSi(OH)₃", "ωB97M-V": 54.0, "PBE0-D3(BJ)": 51.7, "r²SCAN-D4": 38.1, "LC-ωPBE-D3(BJ)": 59.5, "ωB97M-V in C-PCM": 51.7}, {"member": "Si(OH)₃–NHSiF₃", "ωB97M-V": 82.1, "PBE0-D3(BJ)": 81.7, "r²SCAN-D4": 74.9, "LC-ωPBE-D3(BJ)": 88.0, "ωB97M-V in C-PCM": 81.0}, {"member": "Si(OH)₃–NHSi(CH₃)₃", "ωB97M-V": 54.4, "PBE0-D3(BJ)": 55.7, "r²SCAN-D4": 44.5, "LC-ωPBE-D3(BJ)": 58.0, "ωB97M-V in C-PCM": 59.8}, {"member": "Si(OH)₃–NHCH₃", "ωB97M-V": 31.6, "PBE0-D3(BJ)": 31.5, "r²SCAN-D4": 15.6, "LC-ωPBE-D3(BJ)": 36.7, "CCSD(T)": 42.2, "ωB97M-V in C-PCM": 32.8}, {"member": "Si(OH)₃–N(CH₃)₂", "ωB97M-V": 24.5, "PBE0-D3(BJ)": 27.7, "r²SCAN-D4": 10.4, "LC-ωPBE-D3(BJ)": 30.9, "ωB97M-V in C-PCM": 25.8}, {"member": "Si(OH)₃–N(CH₃)SiH₃", "ωB97M-V": 60.7, "PBE0-D3(BJ)": 64.3, "r²SCAN-D4": 49.4, "LC-ωPBE-D3(BJ)": 66.3, "ωB97M-V in C-PCM": 60.8}, {"member": "Si(OH)₃–NHBH₂", "ωB97M-V": 73.9, "PBE0-D3(BJ)": 81.2, "r²SCAN-D4": 71.1, "LC-ωPBE-D3(BJ)": 84.2, "CCSD(T)": 79.8, "ωB97M-V in C-PCM": 78.9}], "agreement": {"margin": 4.0, "all methods": {"on_each_member's_sign": {"agree": 11, "disagree": 0}, "on_each_pair's_order": {"agree": 44, "disagree": 1, "too_close_to_tell": 10}}, "PBE0-D3(BJ) against ωB97M-V": {"on_each_member's_sign": {"agree": 11, "disagree": 0}, "on_each_pair's_order": {"agree": 48, "disagree": 0, "too_close_to_tell": 7}, "mean_difference": 0.155, "mean_absolute_difference_as_percent_of_the_mean_size": 5.0, "mean_absolute_difference_in_changes_between_members_as_percent_of_their_mean_size": 20.1}, "r²SCAN-D4 against ωB97M-V": {"on_each_member's_sign": {"agree": 11, "disagree": 0}, "on_each_pair's_order": {"agree": 47, "disagree": 0, "too_close_to_tell": 8}, "mean_difference": -13.1, "mean_absolute_difference_as_percent_of_the_mean_size": 23.1, "mean_absolute_difference_in_changes_between_members_as_percent_of_their_mean_size": 30.5}, "LC-ωPBE-D3(BJ) against ωB97M-V": {"on_each_member's_sign": {"agree": 11, "disagree": 0}, "on_each_pair's_order": {"agree": 49, "disagree": 0, "too_close_to_tell": 6}, "mean_difference": 5.18, "mean_absolute_difference_as_percent_of_the_mean_size": 9.1, "mean_absolute_difference_in_changes_between_members_as_percent_of_their_mean_size": 10.1}, "ωB97M-V in C-PCM against ωB97M-V": {"on_each_member's_sign": {"agree": 11, "disagree": 0}, "on_each_pair's_order": {"agree": 49, "disagree": 0, "too_close_to_tell": 6}, "mean_difference": 1.55, "mean_absolute_difference_as_percent_of_the_mean_size": 4.3, "mean_absolute_difference_in_changes_between_members_as_percent_of_their_mean_size": 16.0}, "CCSD(T) against ωB97M-V": {"on_each_member's_sign": {"agree": 5, "disagree": 0}, "on_each_pair's_order": {"agree": 8, "disagree": 0, "too_close_to_tell": 2}, "mean_difference": 10.1, "mean_absolute_difference_as_percent_of_the_mean_size": 17.5, "mean_absolute_difference_in_changes_between_members_as_percent_of_their_mean_size": 10.9}}}]}